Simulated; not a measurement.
{"film": "amorphous InGaZnO₄ of low density (5.53 g/cm³)", "defect": "an added N₂ molecule", "series": "N₂ molecules in amorphous InGaZnO₄ of low density (5.53 g/cm³), from site to site", "method": "Plane-wave PAW DFT in our DFT code, at the one k-point (¼, ¼, ¼) and at the film's own fixed lattice. r²SCAN found the structures, with the middle of a smooth cutoff at 330 eV in the searches and then at 540 eV. HSE06, DD-PBE0 and HISS are single points at those structures, at 510 eV. DD-PBE0 has 1/ε∞ = 0.292 of exact exchange, by the film's calculated ε∞, and HISS is a double range-separated hybrid. An even number of electrons was relaxed without spin, and then tested for a lower magnetic state in r²SCAN, but not in the hybrids. \"HSE06, relaxed\" is no single point, but has each structure converged again in HSE06. At each charge DFT relaxed starting structures about the site. Where a first round of those gave a form of the wanted sort, with an even number of electrons, a learned potential proposed more. The lowest form of that sort was taken, which needn't be the lowest in the cell. Where hops were searched, it then settled, step by step, into any lower minimum that it reaches with its charge kept, either over less than 0.2 eV or, if that minimum is no hop away, by a way no higher than its lowest hop. The film wasn't annealed about it. Only whole, neutral N₂ was searched. The first starts lay within about 3.5 Å of the chosen O, and were followed wherever they relaxed to. No dispersion correction was added, which would lower a molecule's energy in the film. Its turning and rattling are treated as harmonic vibrations, which is crude in a wide void. A formation energy counts from the free molecule at rest. The edges are from a 2×2×2 mesh through Γ. Electrons that spread over more than a quarter of the atoms are the band's, and give no value. Atoms' charges and spins, lengths and harmonic wavenumbers are r²SCAN's, the last with all but the defect's own atoms held. A free energy adds the ideal gases, those atoms' modes and an O₂'s spin states, less the chosen O's three modes for each O of the film that those atoms include or replace, and no other change in the film's vibrations or edges. To see whether the glass itself had relaxed, each of r²SCAN's forms was undone and relaxed, which can miss a gain. A form one hop away wasn't, and may include one. It's the end of a hop that was recorded, and others may end lower. In, Ga and Zn count as bonded to O, F or N within 2.65, 2.35 and 2.5 Å, and to Cl within 0.35 more. Two anions are bonded within 2.1 Å, or 2.3 with Cl. A metal's count of O leaves out an added O₂. Its bond to O is broken or made if it passes that length by 0.15 Å on both sides. Coordinates are in Å from the middle of the defect's anions, or from the O that has most of a lone hole, as are a form's distances to the chosen site and to other forms. The film's change leaves out any atom that is added or taken out, with its bonds.", "film's_making": "The film is modelled by 8 cubic, periodic and stoichiometric cells of 168 atoms, with no surface and no hydrogen of their own. A learned potential cooled each from a melt, at 10 K/ps from 1,900 to 700 K, in a swollen box that it then released, which left it less dense, with wider voids. r²SCAN relaxed the cells to zero pressure, though a cube keeps a shear stress of about 1 GPa, and aged them: it put a vacancy (neutral, and +2) or a proton at each O, or a hydride beside each metal atom, relaxed, undid that and relaxed again, and kept any form that was over 0.04 eV lower with no O–O or metal–metal bond. A wider search can still find lower ones. A sputtered or ALD film isn't made so, and its structure may differ.", "known_errors": "At 30 sites of ten such defects in three compositions, r²SCAN's search was repeated with up to twice the starts and other random shakes. Of their 55 forms, 51 kept their energy within 0.05 eV. The other four differed by 0.3 to 0.5 eV (20 to 35% of r²SCAN's mean gap), two each way, so a search can miss a lower form. In cells four times as large, relaxed again in r²SCAN at the lower cutoff and with no new search, 55 formation energies moved by 0.13 eV, and 39 levels by 0.12 (root mean squares; both about 9% of that gap). Those of charged added O, of two holes and of two trapped electrons moved by up to 0.5. At the same structures, 16 r²SCAN levels differed in VASP by 0.04 eV, and 47 formation energies by 0.08 (root mean squares; 3 and 6% of that gap).", "lab_check": "No energy or level of this defect in an amorphous film was compared with a measurement, so those and their trends with composition are unchecked.", "cell": {"atoms": "In24 Ga24 Zn24 O96", "side_Å": 13.11, "film's_density_g/cm³": 5.53}, "site": "cell 1, site 157, an O that was chosen beside its cell's widest void", "cell's_gap_eV": {"r²SCAN": 1.36, "HSE06": 2.53, "DD-PBE0": 3.64, "HISS": 3.42, "HSE06, relaxed": 2.61}, "charges": [{"charge": "0", "starting_structures": "27", "it_is": "an N₂ molecule", "bonds": ["N–N at 1.092 Å"], "its_anions": [{"atom": "N", "its_metals_(and_how_many_O_each_has)": "none", "Bader_charge_e": 0.01}, {"atom": "N", "its_metals_(and_how_many_O_each_has)": "none", "Bader_charge_e": -0.04}], "from_the_chosen_site_Å": 2.87, "film's_change": {"furthest_move": "O by 0.05 Å"}, "atoms_within_3.5_Å_xyz": "N 0.26 -0.26 -0.40; N -0.26 0.26 0.40; O -0.80 -2.79 0.32; O 2.22 2.06 -0.11; O -3.07 -0.99 0.48; O -0.77 2.98 -1.23; O 0.99 1.73 2.73; O -1.10 0.59 -3.21; In -1.07 1.98 2.62", "its_own_atoms'_wavenumbers_cm⁻¹": [2423, 175, 131, 126, 76, 59], "formation_energy_eV": {"r²SCAN": -0.11, "HSE06": 0.12, "DD-PBE0": 0.11, "HISS": 0.06, "HSE06, relaxed": 0.12}, "to_add_for_a_free_energy_eV": {"against": "1 bar of N₂", "100 °C": 0.51}}], "note_on_the_runs": "A run of rough relaxations has up to four, with the time of all and the steps of the longest.", "run_times": ["rough r²SCAN relaxations of a search, in our DFT code, 8 runs (168 to 170 atoms): 70 to 2,067 s each on 4 vCPUs (AMD EPYC, Intel Xeon).", "relaxations with a learned potential, and not DFT (170 atoms): 6 s on one shared H100.", "r²SCAN relaxation and single point, in our DFT code (170 atoms): 504 s on 8 vCPUs (Intel Xeon).", "single points in HSE06, DD-PBE0, HISS, with the search for lower states, in our DFT code (170 atoms): 44 s on one H100.", "HSE06 relaxation and single point, in our DFT code (170 atoms): 31 s on one H100.", "r²SCAN force constants by finite differences, in our DFT code, 2 runs (168 to 170 atoms): 332 to 436 s each on 8 vCPUs (AMD EPYC, Intel Xeon).", "the molecule N₂ in each method, with its modes, in our DFT code (2 atoms): 175 s on 8 vCPUs (AMD EPYC).", "rough r²SCAN relaxations of a search, in our DFT code (168 atoms): 42 s on 8 vCPUs (AMD EPYC).", "r²SCAN relaxation and single point, in our DFT code (168 atoms): 12 s on one H200.", "single points in HSE06, DD-PBE0, HISS, with the search for lower states, in our DFT code (168 atoms): 39 s on one H200.", "HSE06 relaxation and single point, in our DFT code (168 atoms): 20 s on one H200.", "single points in r²SCAN, HSE06, DD-PBE0, HISS, with the search for lower states, in our DFT code (168 atoms): 120 s on one H200.", "single points in HSE06, with the search for lower states, in our DFT code (168 atoms): 39 s on one H200."]}